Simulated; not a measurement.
{"formula": "Sc2MnSi", "space_group": "Amm2", "property": "plasma frequency and Fermi velocity", "method": {"name": "r²SCAN", "program": "The DFT code and BoltzTraP2 26.3.1", "known_error": "In our tests on 28 metals, its plasma frequencies missed the measured ones by 13% in the median and were mostly too high, most of all in the magnets Fe and FeSn, at 1.7 and 2.6 times the measured."}, "notes": ["BoltzTraP2 interpolated the bands from 430 irreducible k-points. The sums over the Fermi surface are at 300 K, without spin–orbit coupling. The plasma frequency is Drude's, unscreened. All electrons are taken to have one mean free path λ, which isn't calculated. Correlations that make electrons heavier are left out.", "These are the figures of the magnetic order that is given, and can change much with that order.", "The remaining notes are on the crystal's structure and ground state.", "r²SCAN can give a metal moments that are too large, or that the real one lacks, and can choose the wrong order."], "caution": "The crystal's structure or ground state is in some doubt; see the notes after the results.", "structure": {"cell": {"a": 4.128, "b": 3.477, "c": 10.485}, "sites": [["Sc", "2a", 0, 0, 0], ["Sc", "2b", 0.5, 0, 0.2982], ["Mn", "2a", 0, 0, 0.7159], ["Si", "2b", 0.5, 0, 0.5795]], "relaxed_in": "r²SCAN", "starting_structure": "a guess, made by putting other elements into a known structure and scaling its cell"}, "values": {"plasma_frequency_eV": 3.23, "rms_fermi_velocity_1e5_m_per_s": 3.49, "resistivity_times_mean_free_path_1e-16_ohm_m2": 18.7, "lowest_plasma_frequency_eV": 1.57, "highest_plasma_frequency_eV": 4.9, "resistivity_times_mean_free_path_along_best_axis_1e-16_ohm_m2": 9.4, "resistivity_times_mean_free_path_along_worst_axis_1e-16_ohm_m2": 51.5, "spin_polarisation_of_current_percent": 29}, "ground_state": {"method": "r²SCAN", "program": "dft", "energy_above_hull_meV_per_atom": 96, "magnetic_order": "ferromagnetic"}, "notes_on_the_results": {"notes": ["The plasma frequency is 4.90 eV along b, 2.19 along a and 1.57 along c, with a root mean square of 3.23.", "The resistivity times λ is 9.40 × 10⁻¹⁶ Ω m² along b, 29.1 along a and 51.5 along c, with a harmonic mean of 18.7.", "The mean plasma frequency is 2.59 eV for the majority spin and 1.92 eV for the minority spin, which add in squares. In these sums the two spins have 0.17 and 0.45 states per eV and atom, with root-mean-square velocities of 5.36 and 2.44 × 10⁵ m/s. With one relaxation time, the current's spin polarisation is 29%, in favour of the majority spin.", "The remaining notes are on the crystal's structure and ground state.", "The crystal's relaxation moved far from the starting structure."]}, "run_times": {"this_property": ["r²SCAN single point with band energies, 3 runs (4 atoms, 3,000 k-points, spin-polarised): from 22 s (bands at 192 k-points) to 29 s (bands at 320 k-points) on 16 vCPUs (AMD EPYC), summing to 76 s.", "BoltzTraP2, band interpolation and Boltzmann transport, 2 runs (4 atoms, 7 bands): 5 s (192 irreducible k-points) and 5 s (430 irreducible k-points) on 4 vCPUs (AMD EPYC).", "Together these used 21 vCPU-minutes."]}}